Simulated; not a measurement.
{"property": "local vibrational modes of a defect", "host": "zircon, ZrSiO₄", "formula": "ZrSiO4", "defect": "N on a site of O paired with P on a site of Si", "symbol": "N_O–P_Si", "charge": "-2", "space_group_of_the_host": "I4_1/amd", "series": ["Local modes of N on a site of O paired with another defect, in zircon, ZrSiO₄", "Local modes of N_O–P_Si in zircon, ZrSiO₄, by charge", "Local modes of N_O–P_Si(-2) across hosts"], "method": "Every value is calculated by DFT, and not measured, in the plane-wave PAW program VASP 6.6.1, and is in the meta-GGA r²SCAN unless it's under another method's name. The cell has 96 sites, on the lattice of r²SCAN in our DFT code, with one mean-value k-point, a cutoff of 500 eV and the PAW files N_GW_new, O_GW_new, P_GW, Si and Zr_sv_GW. Its charge has a uniform background, and its forces no correction for that. Each run began with a rough one in PBEsol, from neutral atoms, whose mismatch in charge can set off a BRMIX warning there. The form and spin that it starts from were the lowest at this charge in HSE06, in a search of many sites, shapes and spins in our DFT code, on an earlier build, in which this charge is stable for some Fermi levels. That leaves out states whose carrier spreads into the host's bands. Such a search misses a lower form in about 4% of cases. r²SCAN relaxed that start, and moved each light atom (N#2 and P#1) by ±0.02 Å along three axes. The other force constants began as the perfect supercell's in r²SCAN, with guessed springs for new bonds. Those that a local mode needs were then calculated, by further moves along it, until at least 95% of it lay along calculated moves. That analysis is by our own code. To compare methods, the screened hybrid HSE06 and the GGAs PBEsol and RPBE were each set to relax the defect in that cell, and to move it there along the highest of those modes, up to three (only the highest of a degenerate set), allowing for a small change in their shape. All keep that one lattice. Each method's own would change its values. There is no dispersion term, spin–orbit coupling, temperature or zero-point expansion of the lattice.", "lab_check": "For modes of heavier atoms, r²SCAN passed a check against 45 measured lines in semiconductors, with none in an oxide. It found no mode for one. Its harmonic values of the rest were 2.0% off on average and 9% at worst, and its changes between defects in one host were 8% off, with the right sign in 269 of the 270 that were over 3%. HSE06 was about 2% off, and PBEsol and RPBE 3 to 4% too low. Over both H and heavier atoms, 45 isotope shifts were 4.6% off. Most of the measured lines were read in abstracts, reviews and tables, and no mode in a gap of the host's bands was among them.", "known_error": "In 95 defects in oxides, nitrides and other crystals with wide gaps, a cell of about twice this size changed local modes by 0.5% on average and 2.6% at most, but for one that relaxed otherwise. A 2×2×2 k-mesh changed those of about 120 defects by 0.2% on average and 3% at most. Harder PAW files at 950 eV changed 115 defects' modes by 0.5% on average and 7% at most. Moving every atom changed three defects' by at most 0.2%. A mode near a band's edge can count as local in one cell and not in another, and one can be missed if it's weakly localised, above all in a gap, or if it lies mostly on a displaced neighbour. Under 1,000 cm⁻¹ HSE06's values, which come from its forces, are now and then rough. ", "definitions": "A local mode here lies outside the perfect crystal's phonon bands (over 1% above their top, or in a gap and 2.5% clear of them), and has at least 30% of its kinetic energy on the light atoms and their neighbours. The defect's other atoms may have modes of their own, which are given apart, and only where they were calculated and lie over 2% above the bands. The point group is that of the atoms within about 3 Å of the defect, to 0.05 Å. Modes that it makes degenerate are given as one, at their mean, since the cell's shape and its k-points can split them, and can lower the point group too. Wavenumbers are harmonic unless they're called anharmonic, and are for each element's commonest isotope. Whether a mode shows in infrared absorption or Raman scattering isn't calculated. A light atom's force constants and own wavenumbers are with every other atom held, along its three principal axes, and aren't lines of a spectrum. Its quartiles are those of the wavenumbers among which its kinetic energy along that axis is shared once all atoms move. Inside the host's bands these are rough, since they rest mostly on the perfect crystal's force constants, and are no sharp lines. A small v is a vacancy.", "structure_in_r²SCAN": {"shape": "One P lies between the sites, with 1 N at 1.57 Å, 2 O at 1.62 Å and 1 Si at 2.30 Å. One N lies on a 3-fold site of O, with 1 P at 1.57 Å, 2 Zr at 2.12 to 2.15 Å and 2 O at 2.48 to 2.56 Å. A 4-fold site of Si is empty, 1.10 Å from the P and 1.66 Å from the N. Those two atoms are 1.57 Å apart.", "point_group": "Cs", "atoms_Å": {"P#1": "0.000 0.000 0.000", "N#2": "0.000 0.225 -1.551", "O#3": "-1.180 -0.883 0.683", "O#4": "1.180 -0.883 0.683", "Zr#5": "0.000 2.301 -1.991", "Zr#6": "0.000 -1.083 -3.261", "Si#7": "0.000 2.068 1.005", "O#8": "0.000 1.078 -3.880", "O#9": "0.001 -2.334 -1.644"}, "largest_force_left_eV/Å": 0.01}, "electrons_in_r²SCAN": {"net_spin_μB": 0, "least_gap_within_one_spin_at_the_k_point_eV": 2.97, "energies_of_other_net_spins_above_it_unrelaxed_eV": {"2 μB": 3.3}}, "top_of_the_host's_phonon_bands_in_r²SCAN": "1104 cm⁻¹, from the force constants of a perfect cell of 180 sites. Those lack the long-range field of the longest longitudinal optical waves, which may lie higher, or in a gap. Without that field a gap among the optical bands can also close, and a mode in it then isn't listed.", "local_modes": [{"r²SCAN_wavenumber_cm⁻¹": 1157, "degeneracy": 1, "lies": "5% above the host's phonon bands, but so near them that the longest longitudinal optical waves, which the cell lacks, may reach it", "motion": "It mainly stretches P#1–N#2.", "shares_of_its_kinetic_energy": {"N#2": 0.56, "P#1": 0.23, "O#8": 0.03}, "moves_for_a_longest_of_1": {"P#1": "0.00 -0.04 0.42", "N#2": "0.00 0.07 -1.00", "Si#7": "0.00 -0.05 0.03", "O#8": "0.00 -0.15 0.15", "O#9": "0.00 0.05 -0.05"}, "changes_of_bonds_with_those_moves": {"P#1–N#2": 1.42, "N#2–Zr#5": -0.27, "N#2–Zr#6": -0.76, "N#2–O#8": -1.15, "P#1–O#4": -0.23, "P#1–O#3": -0.23, "P#1–Si#7": -0.18}, "direction_of_N#2's_move": "4° from the c axis", "isotopes_in_r²SCAN": [{"change": "¹⁵N in place of ¹⁴N at N#2", "wavenumber_cm⁻¹": 1136, "shift_cm⁻¹": -20.5}], "by_method_cm⁻¹": {"r²SCAN": 1157, "HSE06": 1159, "PBEsol": 1128, "RPBE": 1139}, "methods'_range_as_%_of_their_mean": 2.6}, {"r²SCAN_wavenumber_cm⁻¹": 779, "degeneracy": 1, "lies": "in the gap between the host's phonon bands, from 676 to 869 cm⁻¹", "shares_of_its_kinetic_energy": {"O#3": 0.28, "O#4": 0.28, "P#1": 0.27}, "moves_for_a_longest_of_1": {"P#1": "0.70 0.00 0.00", "N#2": "-0.08 0.01 0.00", "O#3": "-0.81 -0.51 0.30", "O#4": "-0.80 0.51 -0.30", "Si#7": "-0.09 0.00 0.00"}, "changes_of_bonds_with_those_moves": {"P#1–O#4": -1.5, "P#1–O#3": 1.5}, "direction_of_P#1's_move": "90° from the c axis", "by_method_cm⁻¹": {"r²SCAN": 779, "HSE06": 795, "PBEsol": 760, "RPBE": 763}, "methods'_range_as_%_of_their_mean": 4.5}, {"r²SCAN_wavenumber_cm⁻¹": 757, "degeneracy": 1, "lies": "in the gap between the host's phonon bands, from 676 to 869 cm⁻¹", "shares_of_its_kinetic_energy": {"O#9": 0.45, "N#2": 0.31, "P#1": 0.04}, "moves_for_a_longest_of_1": {"P#1": "0.00 -0.21 -0.08", "N#2": "0.00 0.89 -0.03", "O#3": "-0.02 0.08 0.13", "O#4": "0.02 0.08 0.13", "Zr#5": "0.00 -0.05 0.01", "Si#7": "0.00 0.09 0.02", "O#8": "0.00 0.04 0.10", "O#9": "0.00 -0.99 -0.15"}, "changes_of_bonds_with_those_moves": {"P#1–N#2": 0.11, "N#2–Zr#5": -0.92, "N#2–Zr#6": 0.51, "N#2–O#8": -0.41, "N#2–O#9": 1.88, "P#1–Si#7": 0.31}, "direction_of_N#2's_move": "88° from the c axis", "isotopes_in_r²SCAN": [{"change": "¹⁵N in place of ¹⁴N at N#2", "wavenumber_cm⁻¹": 750, "shift_cm⁻¹": -7.3}, {"change": "¹⁸O in place of ¹⁶O at O#9", "wavenumber_cm⁻¹": 740, "shift_cm⁻¹": -17.5}], "by_method_cm⁻¹": {"r²SCAN": 757, "HSE06": 761, "PBEsol": 736, "RPBE": 746}, "methods'_range_as_%_of_their_mean": 3.3}], "light_atoms_in_r²SCAN": [{"atom": "N#2", "neighbours_Å": {"P#1": 1.567, "Zr#5": 2.122, "Zr#6": 2.153, "O#8": 2.48, "O#9": 2.561}, "principal_axes": [{"axis": "0.00 -0.10 1.00", "force_constant_eV/Å²": 50.8, "own_wavenumber_cm⁻¹": 993, "quartiles_cm⁻¹": [600, 1160, 1160]}, {"axis": "0.00 1.00 0.10", "force_constant_eV/Å²": 20.8, "own_wavenumber_cm⁻¹": 635, "quartiles_cm⁻¹": [520, 610, 760]}, {"axis": "1.00 0.00 0.00", "force_constant_eV/Å²": 5.42, "own_wavenumber_cm⁻¹": 324, "quartiles_cm⁻¹": [240, 290, 380]}]}, {"atom": "P#1", "neighbours_Å": {"N#2": 1.567, "O#4": 1.624, "O#3": 1.624, "Si#7": 2.299}, "principal_axes": [{"axis": "0.00 -0.29 0.96", "force_constant_eV/Å²": 63.0, "own_wavenumber_cm⁻¹": 744, "quartiles_cm⁻¹": [390, 600, 1040]}, {"axis": "0.00 0.96 0.29", "force_constant_eV/Å²": 34.2, "own_wavenumber_cm⁻¹": 548, "quartiles_cm⁻¹": [300, 490, 660]}, {"axis": "1.00 0.00 0.00", "force_constant_eV/Å²": 31.3, "own_wavenumber_cm⁻¹": 524, "quartiles_cm⁻¹": [260, 390, 780]}]}], "bonds_by_method_Å": {"P#1–N#2": {"r²SCAN": 1.567, "HSE06": 1.57, "PBEsol": 1.577, "RPBE": 1.576}}, "host_crystal": {"primitive_cell_Å": ["3.3114 3.3114 2.9940", "-3.3114 -3.3114 2.9940", "3.3114 -3.3114 -2.9940"], "supercell_matrices": {"96 sites": [[2, 0, 0], [0, 2, 0], [0, 0, 2]]}}, "run_times": ["r²SCAN relaxation, force constants and local modes, in VASP, in the small cell (96 atoms): 8,265 s on 16 vCPUs (AMD EPYC).", "HSE06 relaxation and displacements, in VASP, in the small cell (96 atoms): 6,737 s on 32 vCPUs (AMD EPYC).", "PBEsol relaxation and displacements, in VASP, in the small cell (96 atoms): 849 s on 16 vCPUs (AMD EPYC).", "RPBE relaxation and displacements, in VASP, in the small cell (96 atoms): 1,232 s on 16 vCPUs (AMD EPYC).", "r²SCAN single point at another spin, in VASP, in the small cell (96 atoms): 573 s on 16 vCPUs (AMD EPYC)."]}